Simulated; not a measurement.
{"formula": "RbCeScSe5", "space_group": "Cmcm", "property": "effective masses", "method": {"name": "r²SCAN+rVV10 without spin–orbit coupling or phonons, as the bare bands' conductivity masses, averaged over each edge's carriers at 300 K", "program": "The DFT code and BoltzTraP2 26.3.1"}, "notes": ["A carrier's mass is the harmonic mean over directions.", "The distance to the next band is the least at one k-point, among the states within 0.1 eV of the edge.", "Values are capped at 50 mₑ. A heavier mass is only rough, and the interpolation's noise can make it far too light.", "Coordinates of k are in the reciprocal axes of the conventional cell.", "The remaining notes are on the crystal's structure and ground state.", "r²SCAN leaves the 4f electron of trivalent Ce at the Fermi level, which can make an insulator a metal. A partly filled 4f shell has several states in r²SCAN, and a calculation can end in one that is up to 0.1 eV per atom above the lowest."], "caution": "Some of these results are doubtful; see the notes after them.", "structure": {"cell": {"a": 4.025, "b": 20.662, "c": 10.584}, "sites": [["Rb", "4c", 0, 0.1552, 0.25], ["Ce", "4c", 0, 0.3767, 0.25], ["Sc", "4a", 0, 0, 0], ["Se", "4c", 0, 0.9787, 0.25], ["Se", "8f", 0, 0.2113, 0.6383], ["Se", "8f", 0, 0.4119, 0.5185]], "relaxed_in": "r²SCAN+rVV10", "starting_structure": "a guess, made by putting other elements into another crystal's structure, and relaxing or resizing it with learned potentials"}, "values": {"electron_mass_mₑ": 24, "electron_masses_by_direction_mₑ": {"along a": 8.2, "along c": "over 50", "along b": "over 50"}, "electron_density_of_states_mass_mₑ": 23, "effective_density_of_conduction_states_at_300_K_per_cm3": 2.7e+21, "conduction_bottom_at": "zone-boundary point k = (0.5, 0.5, 0)", "distance_to_the_next_conduction_band_eV": 0.0, "hole_mass_mₑ": 0.79, "hole_masses_by_direction_mₑ": {"along c": 0.57, "along b": 0.61, "along a": 2.3}, "hole_density_of_states_mass_mₑ": 1.1, "effective_density_of_valence_states_at_300_K_per_cm3": 3.1e+19, "valence_top_at": "Γ", "distance_to_the_next_valence_band_eV": 0.23}, "ground_state": {"method": "r²SCAN+rVV10", "program": "dft", "energy_above_hull_meV_per_atom": 0, "magnetic_order": "none"}, "notes_on_the_results": {"notes": ["Electrons, whose edge lies at the zone-boundary point k = (0.5, 0.5, 0): 8.19 mₑ along a, 2000 along c and 3500 along b, with a harmonic mean of 24.4. Their density-of-states mass, with all bands and valleys, is 22.8 mₑ. Two bands meet at the edge, to within 5 meV.", "HSE06 puts the conduction bottom near k = (0.4, 1, 0), so the electrons' masses may differ from these.", "The gap of these bands, 0.48 eV, is well under HSE06's with spin–orbit coupling, 1.14, so their edges may be other states than the real ones, or have other shapes.", "The conduction band may be cerium's 4f, which r²SCAN misplaces.", "The remaining notes are on the crystal's structure and ground state.", "In r²SCAN+rVV10, a gap as narrow as this crystal's is often half the real one, or less.", "Its Ce comes out tetravalent, with no moment, which is doubtful in a compound without N, O, F or Cl: in our tests Ce was trivalent in all 30 such compounds that had a gap and a measured structure, though most of their formulas ask for that. So the real crystal, if it exists, may have moments on Ce, and then a narrower gap or none, whatever the method's usual error."], "on_the_method": {"known_error": "We have no test on bands as narrow as its electrons', whose masses depend strongly on the functional, and whose real carriers often hop as small polarons."}}, "run_times": {"this_property": ["r²SCAN+rVV10 single point with band energies, 7 runs (16 atoms, 81 k-points): from 13 s (bands at 34 k-points) to 77 s (bands at 320 k-points) on 16 vCPUs (Intel Xeon), summing to 4.1 min.", "BoltzTraP2, band interpolation and Boltzmann transport (16 atoms, 19 bands, 301 irreducible k-points): 14 s on 4 vCPUs (AMD EPYC).", "Together these used 67 vCPU-minutes."]}}